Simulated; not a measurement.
{"subject": "Diffusion of Mo in place of Al, with one Al vacancy, along the Σ5 (310)[001] symmetric tilt boundary of IrAl (CsCl type)", "series": ["Vacancies, alone or with a guest, diffusing along the Σ5 (310)[001] symmetric tilt boundary of IrAl (CsCl type), in which the moving element changes", "Diffusion of Mo in place of Al, with one Al vacancy, along grain boundaries of IrAl (CsCl type), in which the boundary changes"], "method": "Plane-wave PAW r²SCAN, at a cutoff of 570 eV, with no spin–orbit coupling, zero-point energy, tunnelling or entropy. The periodic cell has 156 sites and one defect, 9.0 Å from its images. Its size is fixed, as are the atoms at its second boundary, 12.8 Å away. The perfect crystal's cell has 128 sites, and meshes that are about as dense. A learned potential proposed the defect's forms and the hops between them, some of several atoms at once, within about 4.5 Å of the boundary. An optimiser of ours then relaxed on r²SCAN's forces the forms that might be lowest, and the forms and saddles of the lowest routes, aiming at 0.03 eV/Å, on 4 k-points and with a Gaussian smearing of 0.25 eV. Those runs had no spin. It passed by those of the host's hops that the potential, corrected by the case's DFT results, put about 0.3 eV or more under their route's top. Hops in which atoms pass from site to site in a ring round the cell, or that take an antisite about half its width from the rest of the defect, were left out. Each relaxed hop was traced from end to end, in steps that move no atom by more than about 1 Å, so a short one may have no points but its ends and its top. No frequencies were calculated. Each energy is a single point on 26 k-points, with a search for lower electronic states, extrapolated from a smearing of 0.15 eV. There the program solves a few k-points and interpolates to the rest, and the search's trials take a coarser mesh. The other methods are such single points on r²SCAN's deciding structures, on 26 k-points, scaled to their own volume of IrAl: PBEsol (330 eV, lengths × 0.9984) and RPBE (330 eV, lengths × 1.0128). Lengths, charges and moments are r²SCAN's. A route is a chain of hops that carries Mo on without end, at least partly along the named direction, and its migration barrier is its highest point over that defect's lowest form. A guest and its vacancy or extra atom travel together, within about half the cell's width, so routes on which they part are left out. Of the host's atoms only Al was sent from site to site, so forms and routes with antisites weren't sought, though any that turned up count. They could raise or lower the barrier. Each migration barrier counts from the lowest state in its own cell, so where the boundary binds the mover it can have a higher one than the crystal and still carry more.", "known_errors": "In random cases without a gap, a second search, twice as hard and on another potential, changed the easiest direction's value by 0.03 eV on average (2% of the mean value), and by over 0.1 eV in 4 of 32, and the other direction's by 0.02 eV on average (1% of the mean value), and by over 0.1 eV in 3 of 32. In tests, mostly of metals' grain boundaries, a new search in a cell of about twice the area changed the easiest direction's value by 0.15 eV on average (8% of the mean value), and by over 0.1 eV in 7 of 12, and the other direction's by 0.13 eV on average (6% of the mean value), and by over 0.1 eV in 3 of 11. One ordered boundary or interface at 0 K isn't a real one, which is more disordered and has many routes. Perfect IrAl is barely stable against vacancies, and in r²SCAN slightly unstable. ", "lab_check": "Too few measurements could be compared to pass or fail our migration barriers in conducting compounds. The mean error of r²SCAN was 1.56 eV for 3 loosely measured activation energies of guests in films of TiN (205% of their size, with all of ours too high). Such measurements disagree widely, and a film may have open gaps between its grains.", "clean_boundary": {"method": "r²SCAN", "crystal": "CsCl type", "sigma": 5, "disorientation_deg": 36.87, "energy_J_m2": 1.369, "excess_volume_A": 0.5, "work_of_separation_J_m2": 3.67, "roomiest_hole_radius_A": 2.25, "roomiest_hole_radius_in_the_bulk_A": 1.67, "repeat_in_coincidence_cells": 1, "found_by": "A search of 1,011 trials on interatomic potentials, ranked by the learned PET-MAD, varied the grains' slide, the boundary's number of atoms and its repeat, at the crystal's composition. r²SCAN relaxed the lowest candidates, and this is the lowest of those that ended soundly, or the simplest that ties with it."}, "doubts": ["Some of these results are doubtful; see the notes after them."], "in_the_perfect_crystal": [{"defect": "Mo in place of Al, with one Al vacancy", "searched": {"PET-MAD": {"starts": 20, "forms": 5, "paths": 5}, "r²SCAN": {"forms": 4, "paths": 1}}, "forms": [{"form": "A", "Mo": {"neighbours_A": {"Ir": [2.57, 2.57, 2.57, 2.57, 2.66, 2.66, 2.66, 2.66], "Al": [3.0, 3.0, 3.0, 3.0, 3.1]}, "next_atom_beyond_those_A": 4.16, "Voronoi_volume_A3": 14.0, "from_the_nearest_Al_site_A": 0.08, "Bader_charge_e": 1.04, "moment_muB": 0.97}, "emptiest_Al_site_before_it_was_emptied": {"neighbours_A": {"Ir": [2.59, 2.59, 2.59, 2.59, 2.59, 2.59, 2.59, 2.59], "Al": [2.99, 2.99, 2.99, 2.99, 2.99, 2.99]}, "next_atom_beyond_those_A": 4.23, "Voronoi_volume_A3": 13.4}, "nearest_atom_to_that_site_now_A": 2.59, "Mo_to_that_A": 2.91, "over_the_lowest_form_eV": {"r²SCAN": 0.0}}], "main_hops": [{"hop": 1, "between_forms": ["A", "A"], "atoms_that_move_A": [["Mo", 2.84]], "Mo_at_the_top": {"neighbours_A": {"Ir": [2.4, 2.4, 2.41, 2.41]}, "next_atom_beyond_those_A": 3.3, "Voronoi_volume_A3": 18.2, "Bader_charge_e": 1.0, "moment_muB": 1.42}, "top_over_its_two_ends_eV": {"r²SCAN": [3.76, 3.76]}, "top_over_the_lowest_form_eV": {"r²SCAN": 3.76}}], "lowest_route_in_any_direction": {"hops_in_a_repeat": 5, "repeat_A": 2.99, "highest_hop": 1, "migration_barrier_eV": {"r²SCAN": 3.76, "PBEsol": 3.75, "RPBE": 3.37}}}], "at_the_boundary": [{"defect": "Mo in place of Al, with one Al vacancy", "searched": {"PET-MAD": {"starts": 91, "forms": 85, "paths": 125}, "r²SCAN": {"forms": 34, "paths": 22, "further_tops_looked_at": 2}}, "forms": [{"form": "A", "Mo": {"height_A": 0.03, "neighbours_A": {"Ir": [2.64, 2.67, 2.68, 2.72, 2.87, 2.89, 2.89, 2.89], "Al": [2.78, 2.81, 2.97, 3.03, 3.32, 3.36]}, "next_atom_beyond_those_A": 4.05, "Voronoi_volume_A3": 16.0, "from_the_nearest_Al_site_A": 0.27}, "emptiest_Al_site_before_it_was_emptied": {"height_A": 1.3, "neighbours_A": {"Ir": [2.52, 2.52, 2.55, 2.55, 2.64, 2.64], "Al": [2.6, 2.88, 2.92, 2.99, 2.99, 3.11]}, "next_atom_beyond_those_A": 3.96, "Voronoi_volume_A3": 14.5}, "nearest_atom_to_that_site_now_A": 2.28, "Mo_to_that_A": 4.12, "over_the_lowest_form_eV": {"r²SCAN": 0.0}}, {"form": "B", "Mo": {"height_A": 1.14, "neighbours_A": {"Al": [2.47, 2.99, 3.0, 3.07, 3.16], "Ir": [2.5, 2.57, 2.59, 2.66, 2.73, 2.78]}, "next_atom_beyond_those_A": 3.56, "Voronoi_volume_A3": 15.6, "from_the_nearest_Al_site_A": 0.21, "Bader_charge_e": 0.58}, "emptiest_Al_site_before_it_was_emptied": {"height_A": 1.3, "neighbours_A": {"Ir": [2.52, 2.52, 2.55, 2.55, 2.64, 2.64], "Al": [2.6, 2.88, 2.92, 2.99, 2.99, 3.11]}, "next_atom_beyond_those_A": 3.96, "Voronoi_volume_A3": 14.5}, "nearest_atom_to_that_site_now_A": 2.24, "Mo_to_that_A": 2.91, "over_the_lowest_form_eV": {"r²SCAN": 0.97}}, {"form": "C", "Mo": {"height_A": 3.84, "neighbours_A": {"Ir": [2.54, 2.54, 2.59, 2.59, 2.67, 2.67, 2.7, 2.7], "Al": [2.95, 3.01, 3.01, 3.08, 3.2]}, "next_atom_beyond_those_A": 4.05, "Voronoi_volume_A3": 14.2, "from_the_nearest_Al_site_A": 0.15, "Bader_charge_e": 1.17}, "emptiest_Al_site_before_it_was_emptied": {"height_A": 1.3, "neighbours_A": {"Ir": [2.52, 2.52, 2.55, 2.55, 2.64, 2.64], "Al": [2.6, 2.88, 2.92, 2.99, 2.99, 3.11]}, "next_atom_beyond_those_A": 3.96, "Voronoi_volume_A3": 14.5}, "nearest_atom_to_that_site_now_A": 2.27, "Mo_to_that_A": 2.73, "over_the_lowest_form_eV": {"r²SCAN": 1.32}}, {"form": "D", "Mo": {"height_A": 1.25, "neighbours_A": {"Ir": [2.51, 2.51, 2.6, 2.6, 2.75, 2.75], "Al": [2.53, 2.98, 2.99, 2.99, 3.06]}, "next_atom_beyond_those_A": 3.91, "Voronoi_volume_A3": 15.2, "from_the_nearest_Al_site_A": 0.13, "Bader_charge_e": 0.61}, "emptiest_Al_site_before_it_was_emptied": {"height_A": 4.0, "neighbours_A": {"Ir": [2.58, 2.58, 2.6, 2.6, 2.6, 2.6, 2.64, 2.64], "Al": [2.88, 2.96, 2.99, 2.99, 3.04, 3.04]}, "next_atom_beyond_those_A": 4.15, "Voronoi_volume_A3": 13.5}, "nearest_atom_to_that_site_now_A": 2.58, "Mo_to_that_A": 2.88, "over_the_lowest_form_eV": {"r²SCAN": 1.65}}, {"form": "E", "Mo": {"height_A": 3.96, "neighbours_A": {"Ir": [2.53, 2.53, 2.56, 2.56, 2.67, 2.67, 2.71, 2.71], "Al": [2.9, 3.01, 3.01, 3.06, 3.16]}, "next_atom_beyond_those_A": 4.13, "Voronoi_volume_A3": 14.1, "from_the_nearest_Al_site_A": 0.1, "Bader_charge_e": 1.16, "moment_muB": 0.27}, "emptiest_Al_site_before_it_was_emptied": {"height_A": 3.09, "neighbours_A": {"Ir": [2.49, 2.49, 2.6, 2.6, 2.61, 2.61, 2.63, 2.63]}, "next_atom_beyond_those_A": 2.96, "Voronoi_volume_A3": 13.4}, "nearest_atom_to_that_site_now_A": 2.41, "Mo_to_that_A": 2.86, "over_the_lowest_form_eV": {"r²SCAN": 2.51}}, {"form": "F", "Mo": {"height_A": 3.97, "neighbours_A": {"Ir": [2.57, 2.58, 2.59, 2.61, 2.64, 2.66, 2.67, 2.7], "Al": [2.89, 2.94, 2.99, 3.06, 3.06, 3.12]}, "next_atom_beyond_those_A": 4.14, "Voronoi_volume_A3": 13.9, "from_the_nearest_Al_site_A": 0.06, "Bader_charge_e": 1.11, "moment_muB": 0.67}, "emptiest_Al_site_before_it_was_emptied": {"height_A": 3.09, "neighbours_A": {"Ir": [2.49, 2.49, 2.6, 2.6, 2.61, 2.61, 2.63, 2.63]}, "next_atom_beyond_those_A": 2.96, "Voronoi_volume_A3": 13.4}, "nearest_atom_to_that_site_now_A": 2.4, "Mo_to_that_A": 4.15, "over_the_lowest_form_eV": {"r²SCAN": 2.68}}], "main_hops": [{"hop": 1, "between_forms": ["B", "B"], "atoms_that_move_A": [["Mo", 2.81]], "Mo_at_the_top": {"height_A": 0.83, "neighbours_A": {"Ir": [2.44, 2.45, 2.53], "Al": [2.56, 2.57]}, "next_atom_beyond_those_A": 3.25, "Voronoi_volume_A3": 18.0, "moment_muB": 0.61}, "top_over_its_two_ends_eV": {"r²SCAN": [1.15, 1.15]}, "top_over_the_lowest_form_eV": {"r²SCAN": 2.11}}, {"hop": 2, "between_forms": ["C", "D"], "atoms_that_move_A": [["Mo", 2.73]], "Mo_at_the_top": {"height_A": 2.37, "neighbours_A": {"Ir": [2.28, 2.39, 2.47]}, "next_atom_beyond_those_A": 2.75, "Voronoi_volume_A3": 17.7, "Bader_charge_e": 0.9, "moment_muB": 0.47}, "top_over_its_two_ends_eV": {"r²SCAN": [3.04, 2.71]}, "top_over_the_lowest_form_eV": {"r²SCAN": 4.36}}, {"hop": 3, "between_forms": ["E", "F"], "atoms_that_move_A": [["Al", 2.92]], "Al_at_the_top": {"height_A": 2.91, "neighbours_A": {"Ir": [2.28, 2.33, 2.41, 2.57], "Mo": [2.84], "Al": [2.95]}, "next_atom_beyond_those_A": 3.37, "Voronoi_volume_A3": 17.4, "Bader_charge_e": 2.19, "moment_muB": 0.01}, "top_over_its_two_ends_eV": {"r²SCAN": [2.11, 1.94]}, "top_over_the_lowest_form_eV": {"r²SCAN": 4.62}}], "lowest_route_along_[001]": {"hops_in_a_repeat": 5, "repeat_A": {"[001]": 2.99, "[1-30]": 0.0}, "highest_hop": 1, "migration_barrier_eV": {"r²SCAN": 2.11, "PBEsol": 2.14, "RPBE": 1.91}}, "lowest_route_along_[1-30]": {"hops_in_a_repeat": 27, "repeat_A": {"[001]": 0.0, "[1-30]": 9.47}, "highest_hop": 3, "migration_barrier_eV": {"r²SCAN": 4.62, "PBEsol": 4.47, "RPBE": 4.04}}}], "result": {"in the perfect crystal": {"migration_barrier_eV": {"r²SCAN": 3.76, "PBEsol": 3.75, "RPBE": 3.37}}, "along [001]": {"migration_barrier_eV": {"r²SCAN": 2.11, "PBEsol": 2.14, "RPBE": 1.91}}, "along [1-30]": {"migration_barrier_eV": {"r²SCAN": 4.62, "PBEsol": 4.47, "RPBE": 4.04}}, "easiest_direction_less_the_perfect_crystal_eV": {"r²SCAN": -1.64, "PBEsol": -1.61, "RPBE": -1.46}, "with_the_segregation_energy_counted": {"about": "That difference plus the segregation energy is the change in the activation energy of the flux that this defect carries, while it's dilute and in equilibrium with the perfect crystal. A strongly bound one soon fills its sites, and then gains less. Another defect may carry more.", "easiest_direction_less_the_perfect_crystal_eV": {"r²SCAN": -3.13, "PBEsol": -3.16, "RPBE": -2.8}, "agreement": "The methods agree on the sign. In r²SCAN, PBEsol and RPBE that flux has a lower activation energy along the boundary. They span 0.36 eV, or 11% of the largest."}, "log10_rates": {"about": "The common logarithm of (kT/h) exp(−E/kT), per second, with that migration barrier as E. The prefactor is assumed, and entropies and correlation are left out, so it may be off by a few powers of ten. It's for a defect that is already there.", "at_100_C": {"easiest direction": {"r²SCAN": -15.6, "PBEsol": -16.0, "RPBE": -12.9, "spread": 3.1}, "perfect crystal": {"r²SCAN": -37.9, "PBEsol": -37.8, "RPBE": -32.6, "spread": 5.3}}, "at_400_C": {"easiest direction": {"r²SCAN": -2.7, "PBEsol": -2.9, "RPBE": -1.2, "spread": 1.7}, "perfect crystal": {"r²SCAN": -15.0, "PBEsol": -14.9, "RPBE": -12.1, "spread": 2.9}}}}, "structures": {"of": "Mo in place of Al, with one Al vacancy, at the boundary, relaxed in r²SCAN", "cell_A": [[8.9808, 0.0, 0.0], [0.0, 9.4666, 0.0], [0.0, 0.0, 25.6128]], "boundary_at_z_A": 12.81, "symbols": "Ir Ir Ir Ir Ir Ir Ir Ir Ir Al Al Al Al Al Al Al Al Al Al Al Al Al Al Al Ir Ir Ir Ir Ir Ir Ir Ir Ir Ir Ir Ir Ir Ir Ir Ir Ir Ir Ir Ir Ir Ir Ir Ir Ir Ir Ir Ir Ir Ir Ir Ir Ir Ir Ir Ir Ir Ir Ir Ir Ir Ir Ir Ir Ir Ir Ir Ir Ir Ir Ir Ir Ir Ir Ir Ir Ir Ir Ir Ir Ir Ir Ir Ir Ir Ir Ir Ir Ir Al Al Al Al Al Al Al Al Al Al Al Al Al Al Al Al Al Al Al Al Al Al Al Al Al Al Al Al Al Al Al Al Al Al Al Al Al Al Al Al Al Al Al Al Al Al Al Al Al Al Al Al Al Al Al Al Al Al Al Al Al Mo", "lowest_form_A": [[0.0, 9.08, 0.0], [0.0, 6.04, 1.29], [0.0, 6.04, 24.32], [2.99, 9.08, 0.0], [2.99, 6.04, 1.29], [2.99, 6.04, 24.32], [5.99, 9.08, 0.0], [5.99, 6.04, 1.29], [5.99, 6.04, 24.32], [1.5, 4.19, 0.0], [1.5, 1.36, 1.3], [1.5, 7.98, 1.96], [1.5, 7.98, 23.66], [1.5, 1.36, 24.31], [4.49, 4.19, 0.0], [4.49, 1.36, 1.3], [4.49, 7.98, 1.96], [4.49, 7.98, 23.66], [4.49, 1.36, 24.31], [7.48, 4.19, 0.0], [7.48, 1.36, 1.3], [7.48, 7.98, 1.96], [7.48, 7.98, 23.66], [7.48, 1.36, 24.31], [0.0, 3.26, 2.1], [0.0, 0.39, 3.09], [0.0, 7.09, 4.06], [0.0, 4.24, 5.01], [0.0, 1.4, 5.93], [0.0, 8.06, 6.93], [-0.01, 5.22, 7.82], [0.0, 2.36, 8.78], [0.02, 9.03, 9.78], [-0.0, 6.16, 10.68], [0.02, 3.42, 11.52], [-0.01, 0.44, 12.8], [0.01, 3.46, 14.09], [-0.01, 6.18, 14.93], [0.01, 9.07, 15.86], [-0.0, 2.38, 16.84], [-0.01, 5.24, 17.79], [0.0, 8.07, 18.69], [0.0, 1.42, 19.68], [-0.0, 4.25, 20.6], [0.0, 7.1, 21.55], [0.0, 0.4, 22.52], [0.0, 3.26, 23.51], [2.99, 3.26, 2.1], [2.99, 0.39, 3.09], [2.99, 7.09, 4.05], [2.99, 4.24, 5.0], [3.0, 1.4, 5.92], [3.0, 8.05, 6.91], [3.01, 5.22, 7.81], [3.0, 2.36, 8.77], [3.0, 9.03, 9.76], [2.99, 6.11, 10.66], [2.98, 3.39, 11.52], [2.97, 0.54, 12.86], [2.98, 3.45, 14.1], [3.02, 6.19, 14.91], [3.0, 9.06, 15.83], [3.0, 2.38, 16.84], [3.0, 5.24, 17.79], [3.0, 8.07, 18.69], [2.99, 1.42, 19.69], [2.99, 4.25, 20.6], [2.99, 7.1, 21.55], [2.99, 0.4, 22.52], [2.99, 3.26, 23.51], [5.99, 3.26, 2.1], [5.99, 0.39, 3.09], [5.99, 7.09, 4.05], [5.99, 4.24, 5.0], [5.99, 1.4, 5.92], [5.98, 8.05, 6.91], [5.98, 5.22, 7.81], [5.98, 2.37, 8.76], [5.97, 9.05, 9.76], [6.01, 6.15, 10.72], [5.98, 3.36, 11.52], [6.01, 0.5, 12.85], [5.98, 3.42, 14.09], [5.96, 6.24, 14.83], [5.97, 9.07, 15.83], [5.99, 2.39, 16.84], [5.99, 5.24, 17.78], [5.98, 8.07, 18.69], [5.99, 1.42, 19.69], [5.99, 4.25, 20.61], [5.99, 7.1, 21.55], [5.99, 0.4, 22.52], [5.99, 3.26, 23.51], [1.5, 5.18, 3.09], [1.5, 2.35, 4.02], [1.5, 8.96, 5.01], [1.5, 6.16, 5.93], [1.5, 3.3, 6.91], [1.52, 0.48, 7.88], [1.52, 7.11, 8.82], [1.51, 4.27, 9.71], [1.51, 1.45, 10.85], [1.59, 8.04, 11.56], [1.5, 8.06, 14.02], [1.49, 1.5, 14.75], [1.5, 4.29, 15.9], [1.51, 7.12, 16.78], [1.51, 0.51, 17.75], [1.5, 3.32, 18.7], [1.5, 6.17, 19.68], [1.5, 8.97, 20.61], [1.5, 2.36, 21.6], [1.5, 5.18, 22.52], [4.49, 5.18, 3.09], [4.49, 2.35, 4.01], [4.49, 8.96, 5.0], [4.49, 6.16, 5.92], [4.49, 3.3, 6.9], [4.49, 0.49, 7.86], [4.51, 7.13, 8.89], [4.5, 4.26, 9.73], [4.48, 1.39, 10.9], [4.48, 5.25, 12.75], [4.47, 8.13, 13.78], [4.48, 1.49, 14.76], [4.5, 4.3, 15.88], [4.51, 7.14, 16.76], [4.49, 0.51, 17.75], [4.49, 3.32, 18.71], [4.49, 6.17, 19.68], [4.49, 8.97, 20.61], [4.49, 2.36, 21.6], [4.49, 5.18, 22.52], [7.48, 5.18, 3.09], [7.49, 2.35, 4.01], [7.48, 8.96, 5.01], [7.48, 6.16, 5.93], [7.48, 3.3, 6.91], [7.47, 0.48, 7.89], [7.46, 7.12, 8.82], [7.46, 4.28, 9.74], [7.49, 1.46, 10.84], [7.42, 8.11, 11.51], [7.49, 5.26, 12.78], [7.49, 8.14, 14.08], [7.5, 1.5, 14.74], [7.47, 4.3, 15.87], [7.46, 7.13, 16.78], [7.48, 0.51, 17.75], [7.48, 3.32, 18.71], [7.48, 6.17, 19.68], [7.48, 8.97, 20.61], [7.48, 2.36, 21.6], [7.48, 5.18, 22.52], [1.52, 5.55, 12.78]], "top_of_the_easiest_route_A": [[0.0, 9.08, 0.0], [0.0, 6.04, 1.29], [0.0, 6.04, 24.32], [2.99, 9.08, 0.0], [2.99, 6.04, 1.29], [2.99, 6.04, 24.32], [5.99, 9.08, 0.0], [5.99, 6.04, 1.29], [5.99, 6.04, 24.32], [1.5, 4.19, 0.0], [1.5, 1.36, 1.3], [1.5, 7.98, 1.96], [1.5, 7.98, 23.66], [1.5, 1.36, 24.31], [4.49, 4.19, 0.0], [4.49, 1.36, 1.3], [4.49, 7.98, 1.96], [4.49, 7.98, 23.66], [4.49, 1.36, 24.31], [7.48, 4.19, 0.0], [7.48, 1.36, 1.3], [7.48, 7.98, 1.96], [7.48, 7.98, 23.66], [7.48, 1.36, 24.31], [0.0, 3.26, 2.1], [0.0, 0.38, 3.08], [-0.0, 7.07, 4.05], [0.0, 4.22, 5.0], [-0.0, 1.37, 5.92], [-0.0, 8.02, 6.91], [-0.0, 5.19, 7.81], [0.0, 2.33, 8.77], [0.04, 9.0, 9.77], [0.0, 6.14, 10.73], [0.01, 3.35, 11.52], [-0.01, 0.58, 12.88], [-0.0, 3.49, 14.1], [-0.02, 6.27, 14.88], [0.0, 9.12, 15.89], [-0.0, 2.44, 16.87], [0.0, 5.28, 17.79], [0.0, 8.1, 18.7], [0.0, 1.45, 19.7], [0.0, 4.28, 20.62], [0.0, 7.12, 21.56], [0.0, 0.41, 22.53], [0.0, 3.27, 23.52], [2.99, 3.26, 2.1], [2.99, 0.38, 3.08], [2.99, 7.07, 4.03], [2.99, 4.22, 5.0], [3.0, 1.38, 5.9], [3.0, 8.0, 6.85], [3.0, 5.17, 7.81], [3.0, 2.31, 8.76], [2.99, 8.97, 9.59], [3.0, 6.06, 10.64], [3.0, 3.32, 11.51], [3.0, 0.83, 13.07], [3.0, 3.51, 14.12], [2.99, 6.35, 14.79], [2.99, 9.13, 15.85], [2.99, 2.46, 16.87], [2.99, 5.3, 17.77], [2.99, 8.1, 18.69], [2.99, 1.45, 19.7], [2.99, 4.28, 20.61], [2.99, 7.12, 21.56], [2.99, 0.41, 22.52], [2.99, 3.27, 23.52], [5.99, 3.26, 2.1], [5.99, 0.38, 3.08], [5.99, 7.07, 4.05], [5.99, 4.21, 5.0], [5.99, 1.37, 5.92], [5.99, 8.01, 6.9], [5.99, 5.19, 7.81], [5.99, 2.33, 8.77], [5.95, 9.0, 9.77], [5.99, 6.14, 10.73], [5.98, 3.35, 11.52], [6.0, 0.58, 12.89], [5.99, 3.49, 14.1], [6.01, 6.27, 14.88], [5.99, 9.12, 15.89], [5.99, 2.44, 16.87], [5.98, 5.28, 17.79], [5.98, 8.1, 18.7], [5.98, 1.45, 19.7], [5.99, 4.28, 20.62], [5.99, 7.12, 21.56], [5.99, 0.41, 22.53], [5.99, 3.27, 23.52], [1.5, 5.17, 3.09], [1.49, 2.34, 4.01], [1.5, 8.93, 4.99], [1.5, 6.13, 5.92], [1.5, 3.27, 6.9], [1.48, 0.46, 7.83], [1.48, 7.07, 8.84], [1.48, 4.21, 9.72], [1.53, 1.34, 10.87], [1.5, 5.3, 12.77], [1.35, 8.18, 13.94], [1.45, 1.59, 14.88], [1.5, 4.4, 15.86], [1.51, 7.18, 16.74], [1.51, 0.56, 17.77], [1.5, 3.37, 18.72], [1.5, 6.2, 19.68], [1.5, 8.99, 20.61], [1.5, 2.38, 21.61], [1.5, 5.2, 22.52], [4.49, 5.17, 3.09], [4.49, 2.34, 4.01], [4.49, 8.93, 4.99], [4.49, 6.13, 5.92], [4.49, 3.27, 6.9], [4.51, 0.46, 7.83], [4.51, 7.07, 8.84], [4.51, 4.21, 9.72], [4.46, 1.34, 10.87], [4.49, 5.3, 12.77], [4.64, 8.18, 13.94], [4.54, 1.59, 14.89], [4.49, 4.4, 15.86], [4.48, 7.18, 16.74], [4.47, 0.56, 17.77], [4.49, 3.37, 18.72], [4.49, 6.2, 19.68], [4.49, 8.99, 20.61], [4.49, 2.38, 21.61], [4.49, 5.2, 22.52], [7.48, 5.17, 3.09], [7.48, 2.34, 4.01], [7.48, 8.93, 5.0], [7.48, 6.13, 5.92], [7.49, 3.26, 6.92], [7.49, 0.43, 7.92], [7.49, 7.08, 8.85], [7.49, 4.29, 9.77], [7.49, 1.42, 10.82], [7.49, 8.11, 11.51], [7.49, 5.28, 12.76], [7.48, 8.21, 14.08], [7.49, 1.56, 14.78], [7.48, 4.36, 15.89], [7.48, 7.16, 16.79], [7.48, 0.56, 17.78], [7.48, 3.37, 18.73], [7.48, 6.2, 19.69], [7.48, 8.99, 20.61], [7.48, 2.38, 21.61], [7.48, 5.2, 22.52], [2.98, 8.11, 11.98]]}, "notes_on_the_results": {"doubts": ["For Mo in place of Al, with one Al vacancy, at the boundary: its route along [1-30] passes a form with an atom on another element's site, and such routes weren't sought systematically.", "For Mo in place of Al, with one Al vacancy, at the boundary: the final single point at its highest point along [001] is magnetic, which lowers it by 0.06 eV in r²SCAN, and it wasn't relaxed in that state.", "For Mo in place of Al, with one Al vacancy, in the perfect crystal: the final single point at its lowest form is magnetic, which lowers it by 0.20 eV in r²SCAN, 0.05 eV in PBEsol and 0.08 eV in RPBE, and it wasn't relaxed in that state.", "For Mo in place of Al, with one Al vacancy, in the perfect crystal: the final single point at its highest point in any direction is magnetic, which lowers it by 0.31 eV in r²SCAN, 0.09 eV in PBEsol and 0.16 eV in RPBE, and it wasn't relaxed in that state."]}, "run_times": ["search for forms and paths on the learned potential PET-MAD, 3 runs (155 atoms): 32 to 1,783 s each on 16 vCPUs (AMD EPYC, AMD EPYC 9755).", "force constants on the learned potential PET-MAD, from which DFT's optimiser starts, 13 runs (155 atoms): 40 to 291 s each on 8 vCPUs (AMD EPYC, AMD EPYC 9755, Intel Xeon).", "r²SCAN relaxations of forms, paths and saddles in the DFT code, 16 runs (155 atoms): 12 to 197 s each on one H100.", "search for forms and paths on the learned potential PET-MAD, 15 runs (127 to 155 atoms): 2 to 185 s each on 8 vCPUs (AMD EPYC, AMD EPYC 9755, Intel Xeon).", "r²SCAN single point, with a search for lower electronic states, in the DFT code, 11 runs (127 to 155 atoms): 47 to 87 s each on one H100.", "PBEsol stresses of the perfect crystal, for its lattice, in the DFT code (2 atoms): 8 s on 16 vCPUs (AMD EPYC).", "PBEsol single point, with a search for lower electronic states, in the DFT code, 5 runs (127 to 155 atoms): 25 to 38 s each on one H100.", "RPBE stresses of the perfect crystal, for its lattice, in the DFT code (2 atoms): 8 s on 16 vCPUs (AMD EPYC).", "RPBE single point, with a search for lower electronic states, in the DFT code, 5 runs (127 to 155 atoms): 19 to 42 s each on one H100.", "r²SCAN single point, with a search for lower electronic states, in the DFT code, 2 runs (128 to 156 atoms): 322 to 903 s each on 16 vCPUs (AMD EPYC).", "PBEsol single point, with a search for lower electronic states, in the DFT code (156 atoms): 20 s on one H200.", "RPBE single point, with a search for lower electronic states, in the DFT code (156 atoms): 16 s on one H200.", "r²SCAN relaxations of forms, paths and saddles in the DFT code, 4 runs (127 atoms): 361 to 652 s each on 8 vCPUs (AMD EPYC, AMD EPYC 9755, Intel Xeon 6975P-C).", "PBEsol single point, with a search for lower electronic states, in the DFT code (128 atoms): 93 s on 16 vCPUs (AMD EPYC).", "RPBE single point, with a search for lower electronic states, in the DFT code (128 atoms): 83 s on 16 vCPUs (AMD EPYC)."]}